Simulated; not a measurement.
{"series": "Paramagnetic Sn on a cation's site, where that cation's formal charge and the defect's charge add to +5, with S = 1/2", "what_changes": "the host or the site, and with them perhaps the atom that holds the spin", "about": "These values are gathered from the members' own records, and the series may have further members that aren't given here. A pair of members is compared in the methods that have both. The methods disagree on it if two put it in opposite orders, each by more than any stated margin, and it's otherwise too close to tell if one is within that margin. Signs are counted likewise. A percentage is null where the mean size is within the margin. Agreement between methods doesn't show that they're right.", "quantities": [{"quantity": "the isotropic hyperfine coupling of ¹¹⁹Sn, in MHz", "methods_and_checks": ["These are calculated by DFT in VASP, in HSE06, a dielectric-dependent PBE0, r²SCAN and PBEsol, all at HSE06's static structure, with no spin–orbit coupling. Even in the hybrids, a small isotropic part can be off by tens of per cent or more for that reason, as each record's tests on radicals show. Each cell has one k-point. For the same spin density a coupling goes as 1/S. Against measured couplings, HSE06's median error in size was 7% for nuclei other than transition-metal guests' own, which passed our check, and 39% for those, which missed it: d³ and d⁵ ions were too small, and the d⁷ and d⁸ ions of Co, Ni and Cu too large."], "members": [{"member": "Sn_Hf(+1) in hafnon, HfSiO₄", "HSE06": 41.8, "DD-PBE0": 43.5, "r²SCAN": 34.9, "PBEsol": 21.8}, {"member": "Sn_Hf(+1) in monoclinic HfO₂", "HSE06": 124.0, "DD-PBE0": 125.0, "r²SCAN": 138.0, "PBEsol": 129.0}, {"member": "Sn_Ti(+1) in anatase TiO₂", "HSE06": 125.0, "DD-PBE0": 129.0, "r²SCAN": 142.0, "PBEsol": 157.0}, {"member": "Sn_Zr(+1) in monoclinic ZrO₂", "note": "a small coupling of Zr is rough", "HSE06": 135.0, "DD-PBE0": 137.0, "r²SCAN": 149.0, "PBEsol": 146.0}], "agreement": {"margin": 1.0, "all methods": {"on_each_member's_sign": {"agree": 4, "disagree": 0}, "on_each_pair's_order": {"agree": 4, "disagree": 1, "too_close_to_tell": 1}}, "DD-PBE0 against HSE06": {"on_each_member's_sign": {"agree": 4, "disagree": 0}, "on_each_pair's_order": {"agree": 5, "disagree": 0, "too_close_to_tell": 1}, "mean_difference": 2.18, "mean_absolute_difference_as_percent_of_the_mean_size": 2.0, "mean_absolute_difference_in_changes_between_members_as_percent_of_their_mean_size": 3.3}, "r²SCAN against HSE06": {"on_each_member's_sign": {"agree": 4, "disagree": 0}, "on_each_pair's_order": {"agree": 5, "disagree": 0, "too_close_to_tell": 1}, "mean_difference": 9.53, "mean_absolute_difference_as_percent_of_the_mean_size": 12.2, "mean_absolute_difference_in_changes_between_members_as_percent_of_their_mean_size": 25.6}, "PBEsol against HSE06": {"on_each_member's_sign": {"agree": 4, "disagree": 0}, "on_each_pair's_order": {"agree": 4, "disagree": 1, "too_close_to_tell": 1}, "mean_difference": 7.0, "mean_absolute_difference_as_percent_of_the_mean_size": 16.0, "mean_absolute_difference_in_changes_between_members_as_percent_of_their_mean_size": 57.7}}}, {"quantity": "the net spin in the space that is nearer to the guest than to any other atom, in electrons", "methods_and_checks": ["These are calculated by DFT in VASP, in HSE06, a dielectric-dependent PBE0, r²SCAN and PBEsol, all at HSE06's static structure, with no spin–orbit coupling. Even in the hybrids, a small isotropic part can be off by tens of per cent or more for that reason, as each record's tests on radicals show. Each cell has one k-point. For the same spin density a coupling goes as 1/S. Against measured couplings, HSE06's median error in size was 7% for nuclei other than transition-metal guests' own, which passed our check, and 39% for those, which missed it: d³ and d⁵ ions were too small, and the d⁷ and d⁸ ions of Co, Ni and Cu too large."], "members": [{"member": "Sn_Hf(+1) in hafnon, HfSiO₄", "HSE06": -0.002, "DD-PBE0": -0.002, "r²SCAN": -0.002, "PBEsol": 0.0}, {"member": "Sn_Hf(+1) in monoclinic HfO₂", "HSE06": -0.006, "DD-PBE0": -0.006, "r²SCAN": -0.006, "PBEsol": -0.004}, {"member": "Sn_Ti(+1) in anatase TiO₂", "HSE06": -0.004, "DD-PBE0": -0.004, "r²SCAN": -0.005, "PBEsol": -0.004}, {"member": "Sn_Zr(+1) in monoclinic ZrO₂", "note": "a small coupling of Zr is rough", "HSE06": -0.006, "DD-PBE0": -0.006, "r²SCAN": -0.006, "PBEsol": -0.005}], "agreement": {"margin": 0.02, "all methods": {"on_each_member's_sign": {"agree": 0, "disagree": 0, "too_close_to_tell": 4}, "on_each_pair's_order": {"agree": 0, "disagree": 0, "too_close_to_tell": 6}}, "DD-PBE0 against HSE06": {"on_each_member's_sign": {"agree": 0, "disagree": 0, "too_close_to_tell": 4}, "on_each_pair's_order": {"agree": 0, "disagree": 0, "too_close_to_tell": 6}, "mean_difference": 0.0, "mean_absolute_difference_as_percent_of_the_mean_size": null, "mean_absolute_difference_in_changes_between_members_as_percent_of_their_mean_size": null}, "r²SCAN against HSE06": {"on_each_member's_sign": {"agree": 0, "disagree": 0, "too_close_to_tell": 4}, "on_each_pair's_order": {"agree": 0, "disagree": 0, "too_close_to_tell": 6}, "mean_difference": -0.00025, "mean_absolute_difference_as_percent_of_the_mean_size": null, "mean_absolute_difference_in_changes_between_members_as_percent_of_their_mean_size": null}, "PBEsol against HSE06": {"on_each_member's_sign": {"agree": 0, "disagree": 0, "too_close_to_tell": 4}, "on_each_pair's_order": {"agree": 0, "disagree": 0, "too_close_to_tell": 6}, "mean_difference": 0.00125, "mean_absolute_difference_as_percent_of_the_mean_size": null, "mean_absolute_difference_in_changes_between_members_as_percent_of_their_mean_size": null}}}]}